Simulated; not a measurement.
{"property": "structure and energy of a dislocation's core", "host": "ZnTe", "host_structure": "zinc-blende", "dislocation": "90° Shockley partial", "burgers_vector": "1/6⟨112⟩, 2.50 Å long", "line": "⟨110⟩", "glide_plane": "{111}", "form": "Te core: glide set, unreconstructed; Zn core: another bonding, which relaxed from the start 'glide set, with the single-period reconstruction'", "series": "The 90° Shockley partial by host and by form, and the dislocations of ZnTe.", "cell": "A periodic cell of 288 atoms, 8.6 Å long along the line, has two straight dislocations of opposite sign, joined by a ribbon of intrinsic stacking fault. Each lies 20 Å from the nearest other, and the cell was strained to cancel its mean stress, except along the line. The two cores are chemically unlike, and can carry opposite charges, which shifts each one's electrostatic potential.", "method": "Plane-wave PAW DFT, at 0 K, with no vibrations or spin–orbit coupling. Every run has a cutoff of 330 eV (the middle of its fade, and below the program's default for many elements), with the DFT code's larger frozen core for Te, and Gaussian smearing of 0.01 eV. r²SCAN relaxed the structures, at its own lattice. The values in HSE06 and a dielectric-dependent r²SCAN hybrid (12.7% exact exchange, which is 1/ε∞ in r²SCAN) are single points on those. Each supercell's energy follows the DFT code's search for lower electronic states, magnetic ones included. Forces are under 0.005 eV/Å on a 1×1×2 k-mesh that is shifted by a quarter step. The final energies and bands are on Γ-centred meshes, of 1×1×6 in r²SCAN, and 1×1×4 in HSE06 and the dielectric-dependent r²SCAN hybrid.", "search": "Classical potentials, fitted to other crystals of this sort or to this one, relaxed 708 starts from elasticity, some after heating. DFT relaxed 3 of their low or well-known forms. The learned potential PET-MAD then relaxed 320 random leaps from the lowest, and DFT relaxed 2 of its other forms. Only neutral, stoichiometric cells of this period were tried.", "definition": "Energies are for each Å of one dislocation, as the mean of the two. The excess is over the same atoms in the perfect crystal, and depends on this cell. The core's energy is that less the array's anisotropic elastic energy and the fault's, such that a lone dipole of width d along x has 2 E_core + 2 K ln(d/b) + γd. So it depends on the choice of b as the core's radius. The excess volume is the cell's over the crystal's for the same atoms, at the crystal's length along the line. It includes the change that would cancel the relaxation's leftover stress, by linear elasticity. Forms are compared by the core's energy, with r²SCAN's elastic and fault energies in every method.", "known_errors": "This kind of calculation missed its check against measurements. Only 4 of 11 HSE06 level depths were within a factor of 1.5 (median error 61%), and those of partials in CdTe, ZnSe and GaN, which charge each other in these cells, were 680–850% too deep. r²SCAN matched 9 of 11 imaged forms, no better than guessing, missing AlN's edge and GaN's mixed core. Two spacings in CdTe were 1% and 11% too wide. Energies and bond lengths are unchecked. For the lowest forms of 12 partials and Lomer dislocations, a cell with 1.8 times the atoms changed the core's energy by 0.005 eV/Å (2%) on average, and the array's HSE06 gap by 0.05 eV (5%). Split and metallic cores can change several times as much. In 19 random cases, twice as many leaps from another seed found a lower form twice, by up to 0.015 eV/Å (4%), and once missed the first search's, by 0.07 eV/Å (12%). In 58 tests of r²SCAN, PBEsol and RPBE on small cells, these settings gave forces within 0.5% of those at 600 eV with the default cores.", "doubts": ["Some of these results are doubtful; see the notes after them."], "excess_energy_eV_per_ang": {"r²SCAN": 0.433, "HSE06": 0.449, "dielectric-dependent r²SCAN hybrid": 0.456}, "agreement": "They span 0.023 eV/Å, or 5% of their mean size.", "in_r²SCAN": {"core_energy_eV_per_ang": 0.194, "elastic_energy_eV_per_ang": 0.223, "prefactor_K_eV_per_ang": 0.11, "fault_energy_mJ_per_m2": 22, "excess_volume_ang3_per_ang": 0.5, "crystal": {"lattice_ang": {"a": 6.115}, "stiffness_GPa": {"C11": 72, "C12": 39, "C44": 34}}}, "forms": {"energy_over_r²SCAN's_lowest_form_eV_per_ang": {"Te core: glide set, unreconstructed; Zn core: another bonding, which relaxed from the start 'glide set, with the single-period reconstruction'": {"r²SCAN": 0.0, "HSE06": 0.0, "dielectric-dependent r²SCAN hybrid": 0.0}, "Te core: glide set, unreconstructed; Zn core: another bonding, which relaxed from the start 'glide set, with the double-period reconstruction', split or spread over 7 Å": {"r²SCAN": 0.003, "HSE06": 0.001, "dielectric-dependent r²SCAN hybrid": 0.0}, "glide set, unreconstructed": {"r²SCAN": 0.009, "HSE06": -0.006, "dielectric-dependent r²SCAN hybrid": 0.0}}, "agreement": "Another form is lower, by over 0.005 eV/Å, in HSE06.", "caution": "Some of these results are doubtful; see the notes after them.", "notes_on_the_results": {"caution": ["The forms' two cores ended from 20 to 23 Å apart along x. The elastic term makes up for that only roughly: one 60° core of Si differed by 0.06 eV/Å (18%) between 17 and 21 Å."]}}, "Kohn_Sham_levels": {"about": "In eV above the perfect crystal's valence edge, as the potential at the atoms farthest from the cores places it, and at the mesh's k-points. They include the shifts from the array's strain and its fault. Where has_gap is false, bands overlap or are partly filled. bands has up to four filled and four empty ones that reach into the gap (in a magnetic cell each is one spin's), each as its lowest and highest level, its filling, and at its end nearest mid-gap its shares within 2.3 bonds of the Te core and the Zn core (where an even spread gives 0.11).", "r²SCAN": {"crystal's_gap": 1.8, "highest_filled_level": 0.7, "lowest_empty_level": 0.7, "has_gap": false, "sum_of_the_moments'_sizes_muB": 1.53}, "HSE06": {"crystal's_gap": 2.24, "highest_filled_level": 0.83, "lowest_empty_level": 0.83, "has_gap": false, "sum_of_the_moments'_sizes_muB": 1.39, "bands": [[0.12, 0.54, 1.0, 0.94, 0.0], [0.17, 0.21, 1.0, 0.0, 0.88], [0.28, 0.77, 1.0, 0.94, 0.0], [0.54, 0.83, 0.75, 0.9, 0.0], [0.77, 1.08, 0.25, 0.94, 0.0], [1.13, 1.23, 0.0, 0.0, 0.88], [2.16, 2.54, 0.0, 0.07, 0.24], [2.17, 2.58, 0.0, 0.07, 0.24]]}, "dielectric-dependent r²SCAN hybrid": {"crystal's_gap": 2.5, "highest_filled_level": 0.89, "lowest_empty_level": 0.89, "has_gap": false, "sum_of_the_moments'_sizes_muB": 1.4}}, "structure_in_r²SCAN": {"about": "z is along the line, and y normal to {111}. The atoms nearest to a core are given as element, x, y and z in Å from its middle, and Löwdin charge in e (less the cell's mean). Atoms count as bonded within 1.2 times the crystal's bond, and like ones that share no unlike neighbour within 1.22 times their covalent radii's sum and 1.4 bonds (1.5 if both lack a neighbour). A core is named after the element of most of its oddly bonded atoms.", "cell_ang": [[21.14, -21.26, -0.05], [23.68, 21.26, -0.08], [0.0, 0.0, 8.65]], "Te core": {"period_ang": 4.32, "in_8.65_ang_of_line": {"rings_of_3_4_5_or_7_atoms": {}, "atoms_without_their_four_usual_neighbours": {"Te bonded to 3 Zn": 4}}, "shortest_and_longest_bonds_ang": {"Zn–Te": [2.59, 2.74]}, "least_and_greatest_bond_angle_deg": [98, 120], "least_and_greatest_Voronoi_volume_percent_over_the_crystal's": [-3.8, 8.0], "electron's_potential_energy_around_it_over_the_far_atoms'_eV": 0.21, "atoms": ["Te -1.24 -0.22 2.19 -0.93", "Te -1.24 -0.22 6.52 -0.93", "Te 1.75 -0.23 0.02 -0.93", "Te 1.75 -0.23 4.35 -0.93", "Zn -2.35 0.68 0.03 1.04", "Zn -2.35 0.67 4.35 1.04", "Zn 2.85 0.67 2.19 1.05", "Zn 2.85 0.67 6.51 1.05", "Zn -1.57 -2.78 2.19 1.05", "Zn -1.57 -2.78 6.51 1.05", "Zn 2.02 -2.80 4.35 1.05", "Zn 2.02 -2.80 0.02 1.05", "Te -1.76 3.34 4.36 -1.04", "Te -1.76 3.34 0.03 -1.04", "Te -0.43 -3.77 4.35 -1.06", "Te -0.43 -3.77 0.03 -1.06", "Te 2.24 3.33 2.19 -1.04", "Te 2.24 3.33 6.51 -1.04", "Zn 0.87 4.11 4.35 1.03", "Zn 0.87 4.11 0.03 1.03", "Te -4.92 -0.10 0.03 -1.03", "Te 3.21 -3.73 2.18 -1.05", "Te 3.22 -3.73 6.51 -1.05", "Te -4.93 -0.10 4.36 -1.03"]}, "Zn core": {"period_ang": 8.65, "in_8.65_ang_of_line": {"rings_of_3_4_5_or_7_atoms": {"5": 1, "7": 5}, "atoms_without_their_four_usual_neighbours": {"Zn bonded to 3 Te": 2, "Zn bonded to 3 Te and 1 Zn": 2}}, "shortest_and_longest_bonds_ang": {"Zn–Te": [2.56, 2.8], "Zn–Zn": [2.6, 2.6]}, "least_and_greatest_bond_angle_deg": [86, 138], "least_and_greatest_Voronoi_volume_percent_over_the_crystal's": [-5.9, 9.7], "electron's_potential_energy_around_it_over_the_far_atoms'_eV": -0.21, "atoms": ["Zn 1.00 0.25 1.70 0.85", "Zn -1.26 0.26 0.42 0.85", "Zn 1.71 0.22 6.28 1.00", "Zn -2.01 0.22 4.49 1.00", "Te 2.08 -0.88 3.99 -1.05", "Te -2.33 -0.88 6.78 -1.05", "Te 2.36 -0.99 8.45 -1.03", "Te -2.61 -0.99 2.31 -1.03", "Te 1.61 2.78 6.44 -1.06", "Te 1.65 2.76 2.08 -1.06", "Te -1.95 2.77 0.01 -1.06", "Te -1.95 2.78 4.32 -1.06", "Zn 0.51 3.68 4.24 1.06", "Zn 0.46 3.75 8.63 1.06", "Zn 1.84 -3.57 4.24 1.04", "Zn 1.87 -3.66 8.55 1.04", "Zn -2.09 -3.57 6.51 1.04", "Zn -2.12 -3.67 2.20 1.04", "Te -0.73 -4.38 0.02 -1.04", "Te -0.73 -4.39 4.35 -1.04", "Zn 4.74 -0.05 4.15 1.03", "Zn -3.17 3.65 6.50 1.06", "Zn -3.18 3.65 2.15 1.06", "Zn 4.92 -0.05 8.53 1.04", "Zn -4.98 -0.04 6.60 1.03"]}}, "notes_on_the_results": {"doubts": ["In r²SCAN this cell has little or no gap, so its energy and structure may depend on the few k-points along the line, and a hybrid's gap or moments there can be false.", "The DFT code warned of unstable_filling in the dielectric-dependent r²SCAN hybrid."]}, "run_times": ["r²SCAN relaxations of a clean dipole's atoms and cell, in the DFT code, 2 runs (288 atoms): 51 to 323 s each on one H200.", "r²SCAN single point of a clean dipole, with a search for lower electronic states, in the DFT code (288 atoms): 104 s on one H200.", "HSE06 single point of a clean dipole, with a search for lower electronic states, in the DFT code (288 atoms): 189 s on one H100.", "dielectric-dependent r²SCAN hybrid single point of a clean dipole, with a search for lower electronic states, in the DFT code (288 atoms): 109 s on one H100.", "r²SCAN relaxations of the stacking fault alone, in the DFT code (12 atoms): 90 s on 8 vCPUs (AMD EPYC).", "a search for other forms of the cores, with the learned potential PET-MAD, 2 runs (288 atoms): 410 to 431 s each on 16 vCPUs (AMD EPYC).", "r²SCAN single point of the perfect supercell, with a search for lower electronic states, in the DFT code (288 atoms): 27 s on one H200.", "HSE06 single point of the perfect supercell, with a search for lower electronic states, in the DFT code (288 atoms): 41 s on one H200.", "dielectric-dependent r²SCAN hybrid single point of the perfect supercell, with a search for lower electronic states, in the DFT code (288 atoms): 61 s on one H200.", "r²SCAN relaxations of a clean dipole's atoms and cell, in the DFT code (288 atoms): 48 s on one H100."]}